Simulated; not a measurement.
{"formula": "Ba3Ga10GeO20", "space_group": "C2/m", "property": "dielectric response", "method": {"name": "r²SCAN perturbation theory, at 0 K", "program": "dft", "known_error": "In our tests against measurements, in r²SCAN, electronic permittivities of main-group and closed-shell compounds were typically 4% too high (65 crystals), and static ones under 20 were 4% off (85, mostly measured at room temperature)."}, "notes": ["The indices and the reflectance, at normal incidence, hold well below the gap and above the vibrations, and the polarisability is by Clausius and Mossotti's relation. A single permittivity is a mean over directions, and the single index and the reflectance follow from the mean electronic permittivity. The principal indices are listed lowest first, and the birefringence is their spread.", "Tensors have x along a and y in the plane of a and b, and a Born tensor is that of the atom at its site's listed position, with a row for each direction of the field. An element's sites are numbered in the structure's order.", "The listed frequencies are harmonic, at Γ and transverse, with each degenerate set given once. Stability away from Γ wasn't calculated.", "The remaining notes are on the crystal's structure and ground state.", "The gap in r²SCAN is typically 20 to 30% too narrow, by our tests."], "structure": {"cell": {"a": 15.949, "b": 11.693, "c": 5.088, "beta": 107.54}, "sites": [["Ba", "2a", 0, 0, 0], ["Ba", "4i", 0.281, 0, 0.2581], ["Ga", "4h", 0, 0.367, 0.5], ["Ga", "8j", 0.1371, 0.289, 0.1662], ["Ga", "8j", 0.1458, 0.1382, 0.6607], ["Ge", "2b", 0, 0.5, 0], ["O", "4i", 0.098, 0, 0.5259], ["O", "4i", 0.4375, 0, 0.625], ["O", "8j", 0.0696, 0.3851, 0.8954], ["O", "8j", 0.0843, 0.2567, 0.4394], ["O", "8j", 0.1408, 0.1473, 0.0165], ["O", "8j", 0.2388, 0.3653, 0.3264]], "relaxed_in": "r²SCAN", "starting_structure": "a guess, made by putting other elements into another crystal's structure, and relaxing or resizing it with learned potentials"}, "values": {"static_permittivity": 12.7, "electronic_permittivity": 3.44, "ionic_permittivity": 9.22, "refractive_index": 1.85, "principal_refractive_indices": [1.841, 1.85, 1.87], "birefringence": 0.029, "reflectance_below_the_gap": 0.089, "electronic_polarisability_Å3_per_formula_unit": 48.4, "static_permittivity_tensor": [[11.9, 0, -2.2], [0, 13.4, 0], [-2.2, 0, 12.6]], "electronic_permittivity_tensor": [[3.39, 0, 0.02], [0, 3.42, 0], [0.02, 0, 3.49]], "born_charges_e": [{"site": "Ba1", "mean": 2.78, "tensor": [[3.05, 0, 0.31], [0, 2.4, 0], [0.23, 0, 2.9]]}, {"site": "Ba2", "mean": 2.7, "tensor": [[2.79, 0, 0.06], [0, 2.46, 0], [0.09, 0, 2.86]]}, {"site": "Ga1", "mean": 3.28, "tensor": [[3.19, 0, -0.14], [0, 3.23, 0], [-0.13, 0, 3.42]]}, {"site": "Ga2", "mean": 2.78, "tensor": [[2.68, -0.13, 0.2], [-0.07, 2.84, -0.09], [0, 0.02, 2.83]]}, {"site": "Ga3", "mean": 2.76, "tensor": [[2.67, -0.15, -0.11], [-0.01, 2.88, 0.06], [0.03, -0.2, 2.72]]}, {"site": "Ge", "mean": 3.88, "tensor": [[3.7, 0, -0.57], [0, 3.97, 0], [-0.25, 0, 3.96]]}, {"site": "O1", "mean": -2.03, "tensor": [[-1.56, 0, -0.19], [0, -2.57, 0], [-0.19, 0, -1.97]]}, {"site": "O2", "mean": -2.16, "tensor": [[-1.94, 0, -0.15], [0, -2.09, 0], [-0.1, 0, -2.44]]}, {"site": "O3", "mean": -2.06, "tensor": [[-1.93, 0.52, -0.15], [0.48, -1.95, 0.15], [-0.14, 0.14, -2.31]]}, {"site": "O4", "mean": -2.06, "tensor": [[-2.09, 0.54, 0.26], [0.47, -2.12, 0.36], [0.26, 0.42, -1.96]]}, {"site": "O5", "mean": -2.01, "tensor": [[-1.72, 0.2, 0.26], [0.13, -2.15, -0.3], [0.18, -0.25, -2.17]]}, {"site": "O6", "mean": -1.97, "tensor": [[-2.54, -0.19, -0.2], [-0.15, -1.61, -0.21], [-0.16, -0.19, -1.76]]}], "infrared_active_frequencies_cm-1": [55, 76, 78, 79, 92, 106, 106, 109, 130, 145, 153, 170, 181, 183, 192, 207, 216, 219, 224, 229, 233, 253, 261, 276, 283, 299, 305, 320, 349, 351, 406, 407, 433, 443, 476, 486, 496, 505, 518, 570, 603, 630, 650, 656, 684, 701, 726, 744, 749, 823, 825], "permittivity_that_each_adds": [0.0, 1.86, 0.02, 1.79, 0.05, 0.07, 0.16, 0.04, 0.69, 0.13, 0.03, 0.08, 0.12, 0.07, 0.02, 0.02, 0.3, 0.01, 0.01, 0.22, 0.42, 0.0, 0.15, 0.5, 0.0, 0.04, 0.03, 0.02, 0.17, 0.05, 0.06, 0.27, 0.06, 0.59, 0.1, 0.03, 0.0, 0.35, 0.02, 0.27, 0.09, 0.02, 0.03, 0.01, 0.1, 0.04, 0.02, 0.0, 0.04, 0.04, 0.0], "other_optical_frequencies_cm-1": [68, 72, 105, 109, 110, 127, 130, 138, 150, 155, 161, 179, 179, 190, 201, 208, 220, 240, 247, 255, 261, 273, 311, 312, 326, 340, 387, 391, 416, 429, 439, 458, 498, 504, 518, 535, 589, 601, 626, 638, 663, 683, 711, 714, 743, 764, 794, 804], "highest_polar_longitudinal_frequency_cm-1": 850}, "ground_state": {"method": "r²SCAN", "program": "dft", "energy_above_hull_meV_per_atom": 0, "magnetic_order": "none"}, "notes_on_the_results": {"notes": ["Of the 9.22 that the ions add to the mean permittivity, 1.86 comes from the vibration at 76 cm⁻¹ (kinetic energy 64% Ba, 17% O and 17% Ga) and 1.79 from that at 79 cm⁻¹ (51% Ba, 33% O and 15% Ga). The polar vibrations' mean frequency, weighted by what each adds and taken over inverse squares, is 111 cm⁻¹.", "The lowest optical vibration's kinetic energy is 67% Ba, 19% Ga and 13% O, and the highest one's 92% O.", "The structure's symmetry forbids piezoelectricity."]}, "run_times": {"this_property": ["r²SCAN DFPT Γ-point phonons, permittivity and Born charges with their ground state (34 atoms, 24 k-points, further k-points of its own for the field's response): 2.8 min on 16 vCPUs (Intel Xeon)."]}}